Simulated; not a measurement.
{"material": "F-43m YPtSb(100) on Cmc2₁ Si₂N₂O(010)", "family": "junctions of semiconductors and insulators", "design": {"substrate": "Si2N2O", "film": "YPtSb", "fit": 1}, "method": "One abrupt interface between two stoichiometric slabs in vacuum, at 0 K, with the film strained to the substrate. Indices are on the axes of each space group's standard setting. Each crystal was relaxed beforehand in r²SCAN+rVV10 in VASP. The learned potential PET-MAD ranked its faces and endings, and with D3 chose the arrangement, and but for magnetic metals and some other magnets set the film's thinning and inner displacements and each slab's far face, which DFT holds as they are. r²SCAN+rVV10 in our DFT code (PAW, 480 eV, dipole correction) relaxed up to 6 Å on each side of the interface, and the same atoms of each slab alone, for up to three pairs of endings. The values are those of the pair with the highest work of separation less the cost of its two cuts, which is the potential's less what the bare slabs gain in DFT. Band edges are those of the unstrained bulk crystals in HSE06, plus any spin–orbit shift from r²SCAN in VASP, lined up by the atoms' potentials in each slab's middle, and followed to the interface along any field there.", "check_against_measurements": {"summary": "The valence offsets were compared with published measurements on 103 pairs, whatever face was measured, and the conduction offsets on 40, many of them derived from measured gaps. They were 0.91 and 0.93 eV off (root mean square). Half of the valence offsets were within 0.38 eV, but 19 missed by over 1 eV, and the worst by 3.9 eV. Sorted afterwards, those with a face that is said to be made neutral by a partly filled plane, or with a warning of a field, did no better than predicting no change, and those with a gap of over 6 eV were about 1.2 eV off. The work and the dipole are unchecked. About a fifth of the library was added after this comparison: most of its magnets, ordered alloys and semimetals, every crystal of over 24 atoms, and those with Pr, Nd or a noble gas.", "properties": {"valence offset": {"bar": "missed, with a mean error in a change of 0.92 eV, against a bar of 0.35 and 1.76 for predicting no change", "least_change_taken_as_resolved": "0.95 eV"}, "conduction offset": {"bar": "missed, with a mean error in a change of 0.70 eV, against a bar of 0.35 and 1.42 for predicting no change", "least_change_taken_as_resolved": "0.95 eV"}}}, "known_limit": "Our DFT code often warns that a k-mesh, which is shifted off Γ, lacks the crystal's symmetry. For 107 bulk crystals with that warning, the HSE06 gaps were within 0.1 eV of VASP's. Its effect on the slabs is untested.", "warnings": ["Nothing tests how far the two crystals would react in time, or whether this interface could be grown. Other faces, endings or oxygen contents can give very different values."], "caution": "Some of these results are doubtful; see the notes after them.", "substrate": {"formula": "Si2N2O", "space_group": "Cmc2_1", "lattice_lengths_A": [8.874, 5.489, 4.849], "face": "(010)", "cells_in_the_ending": 1, "outer_planes_before_relaxing": "O, Si₂N₂ at 0.4 Å, Si₂N₂ at 1.9 Å, O at 2.3 Å", "on_the_relaxed_bare_face": "each element's outermost atom lies at a depth of 0.0 Å for O, 0.5 Å for N and 0.7 Å for Si", "hse06_gap_eV": 6.65, "r2scan_rvv10_gap_without_spin_orbit_coupling_eV": 5.54, "spin_orbit_coupling_included": false, "bare_ionisation_energy_eV": 7.41, "bare_electron_affinity_eV": 0.76}, "film": {"formula": "YPtSb", "space_group": "F-43m", "lattice_lengths_A": [6.566, 6.566, 6.566], "face": "(100)", "cells_in_the_ending": 2, "outer_planes_before_relaxing": "Pt, Y₂Sb₂ at 1.6 Å", "on_the_relaxed_bare_face": "each element's outermost atom lies at a depth of 0.0 Å for Pt, 1.0 Å for Sb and 1.2 Å for Y", "note": "The lattice lengths are the unstrained crystal's, and the bare levels the strained film's.", "hse06_gap_eV": 0.64, "r2scan_rvv10_gap_without_spin_orbit_coupling_eV": 0.53, "spin_orbit_coupling_included": true, "bare_ionisation_energy_eV": 3.93, "bare_electron_affinity_eV": 3.29}, "fit": "4 cells of YPtSb(100) on 2 of Si₂N₂O(010), with [01-1] along [100], in 86.1 Å² and 224 atoms; the film is strained by +4.4% and −4.4% in the plane and +0.5% along its normal", "values": {"valence_offset_eV": 2.94, "conduction_offset_eV": -3.06, "work_of_separation_J_per_m2": 1.89, "shortest_distance_across_A": 2.09, "interface_dipole_eV": -0.54, "alignment": "straddling (type I), with the lower conduction edge in YPtSb and the higher valence edge in YPtSb"}, "standard_errors": {}, "definitions": {"valence_offset_eV": "The film's valence edge less the substrate's.", "conduction_offset_eV": "The film's conduction edge less the substrate's.", "work_of_separation_J_per_m2": "The energy to part the interface into two relaxed slabs, with the film still strained.", "shortest_distance_across_A": "The shortest distance between an atom of the substrate and one of the film.", "interface_dipole_eV": "How far joining raises the film's levels against the substrate's, from where a common vacuum level puts them."}, "search": ["the learned potential PET-MAD, with D3's dispersion, relaxed 32 placings of 2 pairs of endings, and has a work of separation of 1.88 J/m² for this one", "Si₂N₂O ends, before relaxing and in one cell of its face, in O, Si₂N₂ at 0.4 Å, Si₂N₂ at 1.9 Å, O at 2.3 Å", "YPtSb(100) is made neutral by a partly filled outer plane, and ends, before relaxing and in 2 cells of its face, in Pt, Y₂Sb₂ at 1.6 Å"], "other_endings": ["in the same DFT with Si₂N₂O ending in Si₂N₂, O at 0.5 Å, O at 0.9 Å, Si₂N₂ at 1.3 Å, which ranks 0.11 J/m² behind: valence offset +3.15 eV, conduction offset −2.86 eV, dipole −0.84 eV and work of separation 1.57 J/m², with a bare ionisation energy of 7.92 eV for Si₂N₂O and Pt–N nearest across (its joined cell's furthest atom, of Y, moved 1.15 Å; less sure, for a field in a slab)"], "bonding": "shortest distance across 2.09 Å (Pt–N, the film's atom first); contacts within 1.17 times their covalent radii and 0.7 Å of both atoms' shortest: Pt–N 2.3 per nm² at 2.09–2.14 Å, Y–N 3.5 per nm² at 2.37–2.74 Å, Y–O 2.3 per nm² at 2.37–2.43 Å, Pt–Si 2.3 per nm² at 2.38–2.40 Å, Sb–Si 2.3 per nm² at 2.74–2.75 Å", "structure": {"cell_A": [[0.0, 8.874, 0.0], [-9.698, 0.0, 0.0], [0.0, 0.0, 56.0]], "symbols": "O Si Si N N N N Si Si O O Si Si N N N N Si Si O O Si Si N N N N Si Si O O Si Si N N N N Si Si O O Si Si N N N N Si Si O O Si Si N N N N Si Si O O Si Si N N N N Si Si O O Si Si N N N N Si Si O O Si Si N N N N Si Si O O Si Si N N N N Si Si O O Si Si N N N N Si Si O O Si Si N N N N Si Si O O Si Si N N N N Si Si O O Si Si N N N N Si Si O Pt Y Sb Y Sb Pt Pt Y Sb Y Sb Pt Pt Y Sb Y Sb Pt Pt Y Sb Y Sb Pt Pt Y Sb Y Sb Pt Pt Y Sb Y Sb Pt Pt Y Sb Y Sb Pt Pt Y Sb Y Sb Pt Pt Y Sb Y Sb Pt Pt Y Sb Y Sb Pt Pt Y Sb Y Sb Pt Pt Y Sb Y Sb Pt Pt Y Sb Y Sb Pt Pt Y Sb Y Sb Pt", "substrate_atoms": 140, "positions_from_the_learned_potential_A": [[-1.91, 0.0, 6.99], [-2.56, 7.54, 7.66], [-2.57, 1.34, 7.67], [-4.11, 7.15, 7.54], [-4.11, 1.73, 7.54], [-1.65, 1.96, 8.91], [-1.65, 6.92, 8.91], [-9.67, 1.55, 9.04], [-9.67, 7.33, 9.04], [-4.73, 0.0, 9.6], [-2.13, 4.44, 9.8], [-2.43, 2.89, 10.15], [-2.43, 5.98, 10.15], [-4.1, 2.53, 10.28], [-4.1, 6.34, 10.28], [-1.67, 6.36, 11.65], [-1.67, 2.51, 11.65], [-0.0, 6.0, 11.79], [-0.0, 2.87, 11.79], [-4.6, 4.44, 12.15], [-2.17, 0.0, 12.53], [-2.43, 7.31, 12.87], [-2.43, 1.57, 12.87], [-4.1, 6.94, 13.02], [-4.1, 1.93, 13.02], [-1.68, 1.93, 14.39], [-1.68, 6.94, 14.39], [-0.0, 1.57, 14.53], [-0.0, 7.31, 14.53], [-4.59, 0.0, 14.87], [-2.17, 4.44, 15.28], [-2.43, 2.87, 15.62], [-2.43, 6.0, 15.62], [-4.1, 2.51, 15.77], [-4.1, 6.37, 15.77], [-1.68, 6.37, 17.13], [-1.68, 2.51, 17.13], [-0.0, 6.0, 17.28], [-0.0, 2.87, 17.28], [-4.59, 4.44, 17.62], [-2.17, 0.0, 18.02], [-2.43, 7.31, 18.36], [-2.43, 1.57, 18.36], [-4.1, 6.94, 18.51], [-4.1, 1.93, 18.51], [-1.68, 1.93, 19.88], [-1.68, 6.94, 19.88], [-0.0, 1.57, 20.02], [-0.0, 7.31, 20.02], [-4.6, 8.87, 20.36], [-2.17, 4.43, 20.75], [-2.43, 2.87, 21.11], [-2.42, 5.99, 21.09], [-4.09, 2.5, 21.26], [-4.1, 6.35, 21.23], [-1.67, 6.36, 22.61], [-1.69, 2.57, 22.65], [-9.7, 5.98, 22.77], [-0.01, 2.87, 22.72], [-4.58, 4.45, 23.1], [-2.35, 0.07, 23.18], [-2.47, 7.42, 23.71], [-2.39, 1.56, 23.87], [-4.13, 7.0, 23.89], [-4.06, 2.04, 24.07], [-1.62, 1.59, 25.39], [-1.75, 7.34, 25.27], [-9.62, 1.53, 25.43], [-0.08, 7.28, 25.47], [-4.29, 0.04, 25.81], [-6.76, 0.0, 6.99], [-7.41, 7.54, 7.66], [-7.42, 1.34, 7.67], [-8.96, 7.15, 7.54], [-8.96, 1.73, 7.54], [-6.5, 1.96, 8.91], [-6.5, 6.92, 8.91], [-4.82, 1.55, 9.04], [-4.82, 7.33, 9.04], [-9.58, 0.0, 9.6], [-6.98, 4.44, 9.8], [-7.28, 2.89, 10.15], [-7.28, 5.98, 10.15], [-8.95, 2.53, 10.28], [-8.95, 6.34, 10.28], [-6.52, 6.36, 11.65], [-6.52, 2.51, 11.65], [-4.85, 6.0, 11.79], [-4.85, 2.87, 11.79], [-9.45, 4.44, 12.15], [-7.02, 0.0, 12.53], [-7.27, 7.31, 12.87], [-7.27, 1.57, 12.87], [-8.95, 6.94, 13.02], [-8.95, 1.93, 13.02], [-6.52, 1.93, 14.39], [-6.52, 6.94, 14.39], [-4.85, 1.57, 14.53], [-4.85, 7.31, 14.53], [-9.44, 0.0, 14.87], [-7.02, 4.44, 15.28], [-7.27, 2.87, 15.62], [-7.27, 6.0, 15.62], [-8.95, 2.51, 15.77], [-8.95, 6.37, 15.77], [-6.52, 6.37, 17.13], [-6.52, 2.51, 17.13], [-4.85, 6.0, 17.28], [-4.85, 2.87, 17.28], [-9.44, 4.44, 17.62], [-7.02, 0.0, 18.02], [-7.27, 7.31, 18.36], [-7.27, 1.57, 18.36], [-8.95, 6.94, 18.51], [-8.95, 1.93, 18.51], [-6.52, 1.93, 19.88], [-6.52, 6.94, 19.88], [-4.85, 1.57, 20.02], [-4.85, 7.31, 20.02], [-9.45, 0.0, 20.36], [-7.03, 4.45, 20.74], [-7.27, 2.89, 21.08], [-7.28, 6.01, 21.12], [-8.95, 2.53, 21.22], [-8.95, 6.38, 21.27], [-6.55, 6.31, 22.66], [-6.51, 2.51, 22.59], [-4.87, 6.0, 22.73], [-4.84, 2.89, 22.77], [-9.42, 4.42, 23.09], [-7.2, 8.8, 23.22], [-7.25, 7.31, 23.89], [-7.3, 1.47, 23.7], [-8.93, 6.82, 24.07], [-8.97, 1.86, 23.89], [-6.55, 1.65, 25.22], [-6.49, 7.27, 25.42], [-4.91, 1.56, 25.46], [-4.79, 7.31, 25.44], [-9.16, 8.78, 25.85], [-0.07, 8.73, 49.01], [-2.56, 8.74, 47.9], [-0.07, 2.2, 47.87], [-7.29, 8.73, 47.89], [-0.08, 6.39, 47.86], [-7.35, 6.52, 46.19], [-7.35, 2.08, 46.19], [-4.92, 2.08, 44.62], [-7.35, 8.73, 44.53], [-0.08, 2.08, 44.62], [-2.5, 8.73, 44.53], [-0.08, 8.73, 42.91], [-4.93, 8.73, 42.91], [-2.51, 8.73, 41.34], [-0.08, 2.08, 41.26], [-7.36, 8.73, 41.34], [-0.08, 6.51, 41.26], [-7.35, 6.52, 39.62], [-7.35, 2.08, 39.62], [-0.08, 6.51, 38.04], [-7.36, 8.73, 37.96], [-0.08, 2.08, 38.04], [-2.51, 8.73, 37.96], [-0.08, 8.73, 36.32], [-4.93, 8.73, 36.32], [-2.51, 8.73, 34.74], [-0.08, 2.08, 34.66], [-7.36, 8.73, 34.74], [-4.93, 2.08, 34.66], [-7.35, 6.52, 33.02], [-7.35, 2.08, 33.02], [-0.08, 6.6, 31.48], [-7.34, 8.72, 31.22], [-4.92, 6.59, 31.48], [-2.49, 8.74, 31.21], [-9.67, 8.68, 29.56], [-4.88, 8.77, 29.55], [-2.38, 0.25, 27.21], [-0.14, 2.15, 28.35], [-7.32, 8.39, 27.41], [-0.3, 6.45, 28.05], [-7.78, 2.23, 26.78], [-4.92, 4.3, 49.01], [-7.41, 4.3, 47.9], [-4.92, 6.64, 47.87], [-2.44, 4.3, 47.89], [-4.93, 1.96, 47.86], [-2.5, 2.08, 46.19], [-2.5, 6.52, 46.19], [-0.08, 6.52, 44.62], [-2.5, 4.3, 44.53], [-4.92, 6.52, 44.62], [-7.35, 4.3, 44.53], [-4.93, 4.3, 42.91], [-0.08, 4.3, 42.91], [-7.36, 4.3, 41.34], [-4.93, 6.51, 41.26], [-2.51, 4.3, 41.34], [-4.93, 2.08, 41.26], [-2.51, 2.08, 39.62], [-2.51, 6.52, 39.62], [-4.93, 2.08, 38.04], [-2.51, 4.3, 37.96], [-4.93, 6.51, 38.04], [-7.36, 4.3, 37.96], [-4.93, 4.3, 36.32], [-0.08, 4.3, 36.32], [-7.36, 4.3, 34.74], [-4.93, 6.51, 34.66], [-2.51, 4.3, 34.74], [-0.08, 6.51, 34.66], [-2.51, 2.08, 33.02], [-2.51, 6.52, 33.02], [-4.92, 1.98, 31.48], [-2.53, 4.3, 31.42], [-0.07, 2.01, 31.49], [-7.37, 4.3, 31.42], [-5.0, 4.25, 29.88], [-0.17, 4.34, 29.88], [-7.47, 4.49, 28.28], [-5.0, 6.43, 28.32], [-2.62, 4.11, 28.25], [-5.13, 2.14, 28.1], [-2.97, 6.42, 26.73]], "relaxed_positions_A": [[-1.91, 0.0, 6.99], [-2.56, 7.54, 7.66], [-2.57, 1.34, 7.67], [-4.11, 7.15, 7.54], [-4.11, 1.73, 7.54], [-1.65, 1.96, 8.91], [-1.65, 6.92, 8.91], [-9.67, 1.55, 9.04], [-9.67, 7.33, 9.04], [-4.73, 0.0, 9.6], [-2.13, 4.44, 9.8], [-2.43, 2.89, 10.15], [-2.43, 5.98, 10.15], [-4.1, 2.53, 10.28], [-4.1, 6.34, 10.28], [-1.67, 6.36, 11.65], [-1.67, 2.51, 11.65], [-0.0, 6.0, 11.79], [-0.0, 2.87, 11.79], [-4.6, 4.44, 12.15], [-2.17, 0.0, 12.53], [-2.43, 7.31, 12.87], [-2.43, 1.57, 12.87], [-4.1, 6.94, 13.02], [-4.1, 1.93, 13.02], [-1.68, 1.93, 14.39], [-1.68, 6.94, 14.39], [-0.0, 1.57, 14.53], [-0.0, 7.31, 14.53], [-4.59, 0.0, 14.87], [-2.17, 4.44, 15.28], [-2.43, 2.87, 15.62], [-2.43, 6.0, 15.62], [-4.1, 2.51, 15.77], [-4.1, 6.37, 15.77], [-1.68, 6.37, 17.13], [-1.68, 2.51, 17.13], [-0.0, 6.0, 17.28], [-0.0, 2.87, 17.28], [-4.59, 4.44, 17.62], [-2.17, 0.0, 18.02], [-2.43, 7.31, 18.36], [-2.43, 1.57, 18.36], [-4.1, 6.94, 18.51], [-4.1, 1.93, 18.51], [-1.68, 1.93, 19.88], [-1.68, 6.94, 19.88], [-0.0, 1.57, 20.02], [-0.0, 7.31, 20.02], [-4.59, 8.87, 20.37], [-2.16, 4.43, 20.74], [-2.42, 2.87, 21.12], [-2.42, 5.99, 21.09], [-4.09, 2.5, 21.27], [-4.1, 6.34, 21.23], [-1.67, 6.36, 22.62], [-1.68, 2.57, 22.65], [-9.7, 5.98, 22.77], [-0.01, 2.87, 22.73], [-4.57, 4.45, 23.11], [-2.36, 0.07, 23.18], [-2.46, 7.42, 23.72], [-2.39, 1.56, 23.86], [-4.13, 7.0, 23.89], [-4.06, 2.03, 24.07], [-1.61, 1.57, 25.39], [-1.76, 7.32, 25.28], [-9.61, 1.52, 25.43], [-0.09, 7.27, 25.48], [-4.28, 0.05, 25.83], [-6.76, 0.0, 6.99], [-7.41, 7.54, 7.66], [-7.42, 1.34, 7.67], [-8.96, 7.15, 7.54], [-8.96, 1.73, 7.54], [-6.5, 1.96, 8.91], [-6.5, 6.92, 8.91], [-4.82, 1.55, 9.04], [-4.82, 7.33, 9.04], [-9.58, 0.0, 9.6], [-6.98, 4.44, 9.8], [-7.28, 2.89, 10.15], [-7.28, 5.98, 10.15], [-8.95, 2.53, 10.28], [-8.95, 6.34, 10.28], [-6.52, 6.36, 11.65], [-6.52, 2.51, 11.65], [-4.85, 6.0, 11.79], [-4.85, 2.87, 11.79], [-9.45, 4.44, 12.15], [-7.02, 0.0, 12.53], [-7.27, 7.31, 12.87], [-7.27, 1.57, 12.87], [-8.95, 6.94, 13.02], [-8.95, 1.93, 13.02], [-6.52, 1.93, 14.39], [-6.52, 6.94, 14.39], [-4.85, 1.57, 14.53], [-4.85, 7.31, 14.53], [-9.44, 0.0, 14.87], [-7.02, 4.44, 15.28], [-7.27, 2.87, 15.62], [-7.27, 6.0, 15.62], [-8.95, 2.51, 15.77], [-8.95, 6.37, 15.77], [-6.52, 6.37, 17.13], [-6.52, 2.51, 17.13], [-4.85, 6.0, 17.28], [-4.85, 2.87, 17.28], [-9.44, 4.44, 17.62], [-7.02, 0.0, 18.02], [-7.27, 7.31, 18.36], [-7.27, 1.57, 18.36], [-8.95, 6.94, 18.51], [-8.95, 1.93, 18.51], [-6.52, 1.93, 19.88], [-6.52, 6.94, 19.88], [-4.85, 1.57, 20.02], [-4.85, 7.31, 20.02], [-9.44, 0.0, 20.37], [-7.01, 4.45, 20.74], [-7.27, 2.89, 21.08], [-7.27, 6.01, 21.12], [-8.95, 2.54, 21.22], [-8.95, 6.38, 21.27], [-6.54, 6.3, 22.66], [-6.51, 2.51, 22.59], [-4.86, 6.0, 22.73], [-4.84, 2.89, 22.77], [-9.42, 4.42, 23.11], [-7.2, 8.8, 23.2], [-7.25, 7.31, 23.89], [-7.29, 1.47, 23.7], [-8.93, 6.83, 24.08], [-8.96, 1.86, 23.88], [-6.56, 1.64, 25.23], [-6.48, 7.3, 25.43], [-4.91, 1.57, 25.47], [-4.79, 7.32, 25.44], [-9.17, 8.77, 25.88], [-0.09, 8.73, 49.04], [-2.58, 8.73, 47.93], [-0.09, 2.2, 47.9], [-7.31, 8.73, 47.92], [-0.1, 6.39, 47.89], [-7.37, 6.52, 46.22], [-7.37, 2.08, 46.22], [-4.94, 2.08, 44.65], [-7.37, 8.73, 44.56], [-0.09, 2.08, 44.65], [-2.52, 8.73, 44.56], [-0.1, 8.73, 42.94], [-4.95, 8.73, 42.94], [-2.53, 8.73, 41.37], [-0.1, 2.08, 41.29], [-7.38, 8.73, 41.37], [-0.1, 6.51, 41.29], [-7.37, 6.51, 39.65], [-7.37, 2.08, 39.65], [-0.1, 6.51, 38.07], [-7.38, 8.73, 37.99], [-0.1, 2.08, 38.07], [-2.53, 8.73, 37.99], [-0.1, 8.73, 36.35], [-4.95, 8.73, 36.35], [-2.53, 8.73, 34.77], [-0.1, 2.08, 34.69], [-7.38, 8.73, 34.77], [-4.95, 2.08, 34.69], [-7.37, 6.51, 33.05], [-7.37, 2.08, 33.05], [-0.1, 6.6, 31.51], [-7.38, 8.72, 31.22], [-4.94, 6.58, 31.51], [-2.52, 8.73, 31.22], [-9.76, 8.68, 29.62], [-4.99, 8.76, 29.63], [-2.37, 0.28, 27.22], [-0.15, 2.16, 28.38], [-7.34, 8.37, 27.44], [-0.36, 6.48, 28.11], [-7.79, 2.22, 26.8], [-4.94, 4.3, 49.04], [-7.43, 4.3, 47.93], [-4.94, 6.64, 47.9], [-2.46, 4.3, 47.92], [-4.95, 1.95, 47.89], [-2.52, 2.08, 46.22], [-2.52, 6.52, 46.22], [-0.09, 6.51, 44.65], [-2.52, 4.3, 44.56], [-4.94, 6.51, 44.65], [-7.37, 4.3, 44.56], [-4.95, 4.29, 42.94], [-0.1, 4.29, 42.94], [-7.38, 4.29, 41.37], [-4.95, 6.51, 41.29], [-2.53, 4.29, 41.37], [-4.95, 2.08, 41.29], [-2.52, 2.08, 39.65], [-2.52, 6.51, 39.65], [-4.95, 2.08, 38.07], [-2.53, 4.29, 37.99], [-4.95, 6.51, 38.07], [-7.38, 4.29, 37.99], [-4.95, 4.29, 36.35], [-0.1, 4.29, 36.35], [-7.38, 4.29, 34.77], [-4.95, 6.51, 34.69], [-2.53, 4.29, 34.77], [-0.1, 6.51, 34.69], [-2.52, 2.08, 33.05], [-2.52, 6.51, 33.05], [-4.95, 1.98, 31.51], [-2.55, 4.29, 31.44], [-0.1, 2.01, 31.51], [-7.39, 4.3, 31.44], [-5.0, 4.25, 29.91], [-0.18, 4.34, 29.92], [-7.48, 4.48, 28.28], [-5.04, 6.42, 28.36], [-2.62, 4.11, 28.25], [-5.18, 2.12, 28.15], [-3.01, 6.44, 26.79]], "largest_force_eV_per_A": 0.041}, "notes_on_the_results": {"warnings": ["The slab of YPtSb carries a field, by which its levels are put 0.16 eV higher at the interface than in its middle. The values are less sure for that.", "YPtSb's bare levels, and so the dipole, are those of its partly filled plane, and may be far from a real surface's. So may the line-up, where the crystals hardly bond."]}, "run_times": ["structure search with the learned potential PET-MAD and D3 (224 atoms): 553 s on 16 vCPUs (AMD EPYC).", "r²SCAN+rVV10 potentials and edges of a bulk crystal in our DFT code, 2 runs (3 to 10 atoms): 6 to 12 s each on 16 vCPUs (AMD EPYC).", "HSE06 band edges of a bulk crystal in our DFT code, 2 runs (3 to 10 atoms): 7 to 9 s each on 16 vCPUs (AMD EPYC).", "r²SCAN+rVV10 relaxation of a slab in our DFT code, 5 runs (84 to 224 atoms): 73 to 1,012 s each on 16 vCPUs (AMD EPYC, Intel Xeon).", "r²SCAN+rVV10 single point of a slab in our DFT code, 5 runs (84 to 224 atoms): 48 to 409 s each on 16 vCPUs (AMD EPYC, Intel Xeon)."]}